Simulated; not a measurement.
{"formula": "BaLa2Ge2S8", "space_group": "Cc", "property": "Raman spectrum", "method": {"name": "harmonic modes at Γ, from force constants by displacements in r²SCAN+rVV10, and Born charges and Raman tensors by perturbation theory in r²SCAN, with Placzek's formula for a powder's areas at 532 nm and 300 K, off resonance", "program": "The DFT code, with our own scripts for the modes, their symmetries and their areas", "known_error": "In our tests on 40 insulators, half of 110 measured Raman lines were met within 1.4%, and nine in ten within 7%; the line of largest area was the one that is measured strongest in 8 of 10 crystals (whose spectra we took from memory), and no efficiency was set against a measured one."}, "notes": ["Strongest means of largest area. Widths aren't calculated, and a narrow line may stand taller.", "Only a few kinds of bond are examined in naming a mode's motion, so it may also stretch others.", "Stability away from Γ wasn't calculated.", "The remaining notes are on the crystal's structure and ground state.", "The gap in r²SCAN+rVV10 is typically 20 to 30% too narrow, by our tests."], "caution": "Some of these results are doubtful; see the notes after them.", "structure": {"cell": {"a": 15.631, "b": 9.332, "c": 10.44, "beta": 118.52}, "sites": [["Ba", "4a", 0, 0.0735, 0], ["La", "4a", 0.1746, 0.4432, 0.4849], ["La", "4a", 0.3308, 0.0963, 0.9884], ["Ge", "4a", 0.0888, 0.2669, 0.7224], ["Ge", "4a", 0.2599, 0.2366, 0.2578], ["S", "4a", 0.0034, 0.4057, 0.7897], ["S", "4a", 0.0091, 0.2712, 0.4793], ["S", "4a", 0.1091, 0.0548, 0.8222], ["S", "4a", 0.1165, 0.3358, 0.1798], ["S", "4a", 0.2393, 0.3506, 0.796], ["S", "4a", 0.2626, 0.0134, 0.19], ["S", "4a", 0.33, 0.2366, 0.5006], ["S", "4a", 0.3367, 0.3661, 0.1636]], "relaxed_in": "r²SCAN+rVV10", "starting_structure": "a guess, made by putting other elements into another crystal's structure, and relaxing or resizing it with learned potentials"}, "values": {"lines_allowed_by_symmetry": 75, "strongest_line_cm-1": 358, "strongest_line_percent_of_area": 30, "strongest_line_efficiency_1e-9_per_cm_per_sr": 830, "total_efficiency_1e-9_per_cm_per_sr": 2800, "lines": [{"frequency_cm-1": 46, "symmetry": "A′", "area_percent_of_strongest": null, "kinetic_energy_and_motion": "Ba 54%, S 27%"}, {"frequency_cm-1": 48, "symmetry": "A″", "area_percent_of_strongest": null, "kinetic_energy_and_motion": "Ba 45%, S 29%, Ge 16%"}, {"frequency_cm-1": 59, "symmetry": "A′", "area_percent_of_strongest": 7, "kinetic_energy_and_motion": "Ba 46%, S 24%, La 15%"}, {"frequency_cm-1": 61, "symmetry": "A″", "area_percent_of_strongest": 2, "kinetic_energy_and_motion": "Ba 51%, S 24%"}, {"frequency_cm-1": 65, "symmetry": "A″", "area_percent_of_strongest": 1, "kinetic_energy_and_motion": "Ba 40%, La 23%, S 20%"}, {"frequency_cm-1": 70, "symmetry": "A′", "area_percent_of_strongest": 5, "kinetic_energy_and_motion": "Ba 44%, La 21%, S 19%"}, {"frequency_cm-1": 72, "symmetry": "A′", "area_percent_of_strongest": 3, "kinetic_energy_and_motion": "La 80%"}, {"frequency_cm-1": 76, "symmetry": "A″", "area_percent_of_strongest": "<1", "kinetic_energy_and_motion": "La 56%, S 17%"}, {"frequency_cm-1": 77, "symmetry": "A′", "area_percent_of_strongest": 1, "kinetic_energy_and_motion": "La 56%, Ge 19%, S 16%"}, {"frequency_cm-1": 78, "symmetry": "A″", "area_percent_of_strongest": "<1", "kinetic_energy_and_motion": "S 45%, Ge 29%; shifts GeS₄ groups"}, {"frequency_cm-1": 82, "symmetry": "A″", "area_percent_of_strongest": "<1", "kinetic_energy_and_motion": "La 60%, S 18%, Ba 16%"}, {"frequency_cm-1": 82, "symmetry": "A′", "area_percent_of_strongest": 2, "kinetic_energy_and_motion": "La 45%, S 26%, Ba 15%"}, {"frequency_cm-1": 90, "symmetry": "A′", "area_percent_of_strongest": 3, "kinetic_energy_and_motion": "La 65%, S 21%"}, {"frequency_cm-1": 92, "symmetry": "A″", "area_percent_of_strongest": "<1", "kinetic_energy_and_motion": "S 40%, Ge 29%, La 24%"}, {"frequency_cm-1": 98, "symmetry": "A″", "area_percent_of_strongest": "<1", "kinetic_energy_and_motion": "La 57%, S 23%"}, {"frequency_cm-1": 101, "symmetry": "A′", "area_percent_of_strongest": "<1", "kinetic_energy_and_motion": "Ge 39%, S 38%, Ba 16%; shifts GeS₄ groups"}, {"frequency_cm-1": 103, "symmetry": "A″", "area_percent_of_strongest": "<1", "kinetic_energy_and_motion": "La 45%, S 25%, Ba 17%"}, {"frequency_cm-1": 104, "symmetry": "A′", "area_percent_of_strongest": 3, "kinetic_energy_and_motion": "S 36%, La 31%, Ge 24%"}, {"frequency_cm-1": 106, "symmetry": "A″", "area_percent_of_strongest": "<1", "kinetic_energy_and_motion": "S 30%, La 29%, Ge 27%"}, {"frequency_cm-1": 109, "symmetry": "A′", "area_percent_of_strongest": 3, "kinetic_energy_and_motion": "S 40%, La 31%, Ge 25%"}, {"frequency_cm-1": 110, "symmetry": "A″", "area_percent_of_strongest": 1, "kinetic_energy_and_motion": "Ge 48%, S 43%; shifts GeS₄ groups"}, {"frequency_cm-1": 115, "symmetry": "A′", "area_percent_of_strongest": 3, "kinetic_energy_and_motion": "S 36%, La 31%, Ge 24%"}, {"frequency_cm-1": 116, "symmetry": "A″", "area_percent_of_strongest": 3, "kinetic_energy_and_motion": "La 35%, Ba 26%, S 21%"}, {"frequency_cm-1": 120, "symmetry": "A′", "area_percent_of_strongest": 4, "kinetic_energy_and_motion": "La 30%, Ge 29%, S 25%"}, {"frequency_cm-1": 125, "symmetry": "A′", "area_percent_of_strongest": 7, "kinetic_energy_and_motion": "La 40%, S 34%, Ge 26%"}, {"frequency_cm-1": 126, "symmetry": "A″", "area_percent_of_strongest": 8, "kinetic_energy_and_motion": "La 43%, S 32%, Ge 25%"}, {"frequency_cm-1": 133, "symmetry": "A″", "area_percent_of_strongest": 3, "kinetic_energy_and_motion": "La 51%, S 37%"}, {"frequency_cm-1": 139, "symmetry": "A′", "area_percent_of_strongest": 3, "kinetic_energy_and_motion": "S 70%; stretches La–S"}, {"frequency_cm-1": 139, "symmetry": "A″", "area_percent_of_strongest": 2, "kinetic_energy_and_motion": "S 60%, La 22%"}, {"frequency_cm-1": 149, "symmetry": "A″", "area_percent_of_strongest": "<1", "kinetic_energy_and_motion": "S 72%, La 15%; turns GeS₄ groups"}, {"frequency_cm-1": 153, "symmetry": "A′", "area_percent_of_strongest": "<1", "kinetic_energy_and_motion": "S 84%; turns GeS₄ groups"}, {"frequency_cm-1": 155, "symmetry": "A′", "area_percent_of_strongest": "<1", "kinetic_energy_and_motion": "S 74%; stretches La–S"}, {"frequency_cm-1": 162, "symmetry": "A″", "area_percent_of_strongest": 2, "kinetic_energy_and_motion": "S 83%; turns GeS₄ groups"}, {"frequency_cm-1": 162, "symmetry": "A′", "area_percent_of_strongest": 2, "kinetic_energy_and_motion": "S 86%; turns GeS₄ groups"}, {"frequency_cm-1": 166, "symmetry": "A″", "area_percent_of_strongest": 2, "kinetic_energy_and_motion": "S 87%; turns GeS₄ groups"}, {"frequency_cm-1": 175, "symmetry": "A″", "area_percent_of_strongest": "<1", "kinetic_energy_and_motion": "S 87%; turns GeS₄ groups"}, {"frequency_cm-1": 176, "symmetry": "A′", "area_percent_of_strongest": 2, "kinetic_energy_and_motion": "S 90%; turns GeS₄ groups"}, {"frequency_cm-1": 179, "symmetry": "A″", "area_percent_of_strongest": 2, "kinetic_energy_and_motion": "S 68%, La 20%; stretches La–S"}, {"frequency_cm-1": 180, "symmetry": "A′", "area_percent_of_strongest": 5, "kinetic_energy_and_motion": "S 86%; stretches La–S"}, {"frequency_cm-1": 197, "symmetry": "A″", "area_percent_of_strongest": 3, "kinetic_energy_and_motion": "S 90%; bends GeS₄ groups"}, {"frequency_cm-1": 198, "symmetry": "A′", "area_percent_of_strongest": 8, "kinetic_energy_and_motion": "S 89%; bends GeS₄ groups"}, {"frequency_cm-1": 200, "symmetry": "A′", "area_percent_of_strongest": 6, "kinetic_energy_and_motion": "S 90%; bends GeS₄ groups"}, {"frequency_cm-1": 204, "symmetry": "A″", "area_percent_of_strongest": 4, "kinetic_energy_and_motion": "S 87%; bends GeS₄ groups"}, {"frequency_cm-1": 207, "symmetry": "A′", "area_percent_of_strongest": 5, "kinetic_energy_and_motion": "S 91%; bends GeS₄ groups"}, {"frequency_cm-1": 208, "symmetry": "A″", "area_percent_of_strongest": 11, "kinetic_energy_and_motion": "S 89%; bends GeS₄ groups"}, {"frequency_cm-1": 218, "symmetry": "A′", "area_percent_of_strongest": 3, "kinetic_energy_and_motion": "S 87%; bends GeS₄ groups"}, {"frequency_cm-1": 223, "symmetry": "A″", "area_percent_of_strongest": 5, "kinetic_energy_and_motion": "S 89%; bends GeS₄ groups"}, {"frequency_cm-1": 228, "symmetry": "A′", "area_percent_of_strongest": "<1", "kinetic_energy_and_motion": "S 90%; bends GeS₄ groups"}, {"frequency_cm-1": 232, "symmetry": "A″", "area_percent_of_strongest": "<1", "kinetic_energy_and_motion": "S 85%; bends GeS₄ groups"}, {"frequency_cm-1": 236, "symmetry": "A″", "area_percent_of_strongest": "<1", "kinetic_energy_and_motion": "S 94%; bends GeS₄ groups"}, {"frequency_cm-1": 239, "symmetry": "A′", "area_percent_of_strongest": 1, "kinetic_energy_and_motion": "S 88%; bends GeS₄ groups"}, {"frequency_cm-1": 243, "symmetry": "A′", "area_percent_of_strongest": 1, "kinetic_energy_and_motion": "S 88%; bends GeS₄ groups"}, {"frequency_cm-1": 255, "symmetry": "A″", "area_percent_of_strongest": 8, "kinetic_energy_and_motion": "S 95%; bends GeS₄ groups"}, {"frequency_cm-1": 266, "symmetry": "A″", "area_percent_of_strongest": 3, "kinetic_energy_and_motion": "S 97%; bends GeS₄ groups"}, {"frequency_cm-1": 267, "symmetry": "A′", "area_percent_of_strongest": 10, "kinetic_energy_and_motion": "S 96%; bends GeS₄ groups"}, {"frequency_cm-1": 276, "symmetry": "A″", "area_percent_of_strongest": 5, "kinetic_energy_and_motion": "S 94%; bends GeS₄ groups"}, {"frequency_cm-1": 289, "symmetry": "A′", "area_percent_of_strongest": 10, "kinetic_energy_and_motion": "S 93%; bends GeS₄ groups"}, {"frequency_cm-1": 292, "symmetry": "A′", "area_percent_of_strongest": 16, "kinetic_energy_and_motion": "S 98%; bends GeS₄ groups"}, {"frequency_cm-1": 308, "symmetry": "A″", "area_percent_of_strongest": 10, "kinetic_energy_and_motion": "S 98%; bends GeS₄ groups"}, {"frequency_cm-1": 350, "symmetry": "A″", "area_percent_of_strongest": "<1", "kinetic_energy_and_motion": "S 92%; stretches Ge–S"}, {"frequency_cm-1": 352, "symmetry": "A′", "area_percent_of_strongest": 3, "kinetic_energy_and_motion": "S 88%; stretches Ge–S"}, {"frequency_cm-1": 356, "symmetry": "A″", "area_percent_of_strongest": 2, "kinetic_energy_and_motion": "S 95%; stretches Ge–S"}, {"frequency_cm-1": 358, "symmetry": "A′", "area_percent_of_strongest": 100, "kinetic_energy_and_motion": "S 96%; stretches Ge–S"}, {"frequency_cm-1": 365, "symmetry": "A′", "area_percent_of_strongest": 3, "kinetic_energy_and_motion": "S 68%, Ge 31%; stretches Ge–S antisymmetrically"}, {"frequency_cm-1": 370, "symmetry": "A″", "area_percent_of_strongest": "<1", "kinetic_energy_and_motion": "S 72%, Ge 27%; stretches Ge–S antisymmetrically"}, {"frequency_cm-1": 373, "symmetry": "A′", "area_percent_of_strongest": 2, "kinetic_energy_and_motion": "S 64%, Ge 35%; stretches Ge–S antisymmetrically"}, {"frequency_cm-1": 379, "symmetry": "A″", "area_percent_of_strongest": 3, "kinetic_energy_and_motion": "S 66%, Ge 34%; stretches Ge–S antisymmetrically"}, {"frequency_cm-1": 379, "symmetry": "A′", "area_percent_of_strongest": 6, "kinetic_energy_and_motion": "S 71%, Ge 28%; stretches Ge–S antisymmetrically"}, {"frequency_cm-1": 389, "symmetry": "A′", "area_percent_of_strongest": 6, "kinetic_energy_and_motion": "S 70%, Ge 30%; stretches Ge–S antisymmetrically"}, {"frequency_cm-1": 389, "symmetry": "A″", "area_percent_of_strongest": 1, "kinetic_energy_and_motion": "S 66%, Ge 33%; stretches Ge–S antisymmetrically"}, {"frequency_cm-1": 395, "symmetry": "A″", "area_percent_of_strongest": 2, "kinetic_energy_and_motion": "S 68%, Ge 32%; stretches Ge–S antisymmetrically"}, {"frequency_cm-1": 407, "symmetry": "A′", "area_percent_of_strongest": 1, "kinetic_energy_and_motion": "S 66%, Ge 34%; stretches Ge–S antisymmetrically"}, {"frequency_cm-1": 408, "symmetry": "A″", "area_percent_of_strongest": "<1", "kinetic_energy_and_motion": "S 66%, Ge 34%; stretches Ge–S antisymmetrically"}, {"frequency_cm-1": 412, "symmetry": "A″", "area_percent_of_strongest": 2, "kinetic_energy_and_motion": "S 65%, Ge 34%; stretches Ge–S antisymmetrically"}, {"frequency_cm-1": 414, "symmetry": "A′", "area_percent_of_strongest": 2, "kinetic_energy_and_motion": "S 64%, Ge 35%; stretches Ge–S antisymmetrically"}], "optical_modes_by_where_symmetry_allows_them": {"Raman and infrared": "37A′ + 38A″"}, "mean_electronic_permittivity": 5.24}, "ground_state": {"method": "r²SCAN+rVV10", "program": "dft", "energy_above_hull_meV_per_atom": 0, "magnetic_order": "none"}, "notes_on_the_results": {"notes": ["Its lines under 50 cm⁻¹ aren't counted among the strongest, in the shares or in the efficiencies. They lie close to the laser's own line, and their areas go nearly as the inverse square of an unsure frequency. As calculated, and in percent of the strongest line above 50 cm⁻¹, those areas are 9 at 46 and 3 at 48 cm⁻¹.", "In the vibration at 358 cm⁻¹, with the largest move of an atom taken as 0.1 Å, the first-order changes of length include +0.02 to +0.12 Å for Ge–S (2.19 to 2.24 Å long, and changing most at 2.24), −0.02 to +0.01 Å for La–S (2.85 to 3.32 Å long, and changing most at 2.92) and −0.02 to +0.01 Å for Ba–S (3.07 to 3.65 Å long, and changing most at 3.07).", "For the three strongest lines above 50 cm⁻¹, the sites with at least 15% of the kinetic energy are: S5 (31%) and S2 (17%) in the A′ line at 358 cm⁻¹; S1 (47%) and S8 (20%) in the A′ line at 292 cm⁻¹; S7 (37%) and S2 (23%) in the A″ line at 208 cm⁻¹. An element's sites are numbered in the structure's order.", "With a least direct gap of only 2.77 eV in r²SCAN+rVV10, the Raman strengths are rough, and in our test a gap of 1.2 eV gave ZnO the wrong strongest line. They grow fast as a gap narrows, so any error in the gap shows in them, and a laser of 2.33 eV that is near the real gap, or above it, gives other strengths, by resonance.", "Polar modes are given at their transverse frequencies, with only the Raman area that is scattered within about 15 cm⁻¹ of those. Their longitudinal and oblique waves scatter at other frequencies, up to 425 cm⁻¹, and are left out of the lines, the total and the shares."]}, "run_times": {"this_property": ["r²SCAN+rVV10 finite-difference Γ-point phonons with their ground state (26 atoms, 24 k-points): 19 min on 16 vCPUs (Intel Xeon).", "r²SCAN DFPT permittivity and Born charges with their ground state (26 atoms, 24 k-points, further k-points of its own for the field's response): 90 s on 16 vCPUs (Intel Xeon).", "r²SCAN DFPT Raman tensors and χ⁽²⁾ with their ground state (26 atoms, 3×3×3 k-mesh, further k-points of its own for the field's response): 11 min on 16 vCPUs (Intel Xeon).", "Together these used 8.4 vCPU-hours."]}}